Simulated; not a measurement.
{"material": "Pbca PdS₂(001) on Fm-3m BaO(100)", "family": "junctions of semiconductors and insulators", "design": {"substrate": "BaO", "film": "PdS2", "fit": 1}, "method": "One abrupt interface between two stoichiometric slabs in vacuum, at 0 K, with the film strained to the substrate. Indices are on the axes of each space group's standard setting. Each crystal was relaxed beforehand in r²SCAN+rVV10 in VASP. The learned potential PET-MAD ranked its faces and endings, and with D3 chose the arrangement, and but for magnetic metals and some other magnets set the film's thinning and inner displacements and each slab's far face, which DFT holds as they are. r²SCAN+rVV10 in our DFT code (PAW, 480 eV, dipole correction) relaxed up to 6 Å on each side of the interface, and the same atoms of each slab alone, for up to three pairs of endings. The values are those of the pair with the highest work of separation less the cost of its two cuts, which is the potential's less what the bare slabs gain in DFT. Band edges are those of the unstrained bulk crystals in HSE06, plus any spin–orbit shift from r²SCAN in VASP, lined up by the atoms' potentials in each slab's middle, and followed to the interface along any field there.", "check_against_measurements": {"summary": "The valence offsets were compared with published measurements on 103 pairs, whatever face was measured, and the conduction offsets on 40, many of them derived from measured gaps. They were 0.91 and 0.93 eV off (root mean square). Half of the valence offsets were within 0.38 eV, but 19 missed by over 1 eV, and the worst by 3.9 eV. Sorted afterwards, those with a face that is said to be made neutral by a partly filled plane, or with a warning of a field, did no better than predicting no change, and those with a gap of over 6 eV were about 1.2 eV off. The work and the dipole are unchecked. About a fifth of the library was added after this comparison: most of its magnets, ordered alloys and semimetals, every crystal of over 24 atoms, and those with Pr, Nd or a noble gas.", "properties": {"valence offset": {"bar": "missed, with a mean error in a change of 0.92 eV, against a bar of 0.35 and 1.76 for predicting no change", "least_change_taken_as_resolved": "0.95 eV"}, "conduction offset": {"bar": "missed, with a mean error in a change of 0.70 eV, against a bar of 0.35 and 1.42 for predicting no change", "least_change_taken_as_resolved": "0.95 eV"}}}, "known_limit": "Our DFT code often warns that a k-mesh, which is shifted off Γ, lacks the crystal's symmetry. For 107 bulk crystals with that warning, the HSE06 gaps were within 0.1 eV of VASP's. Its effect on the slabs is untested.", "warnings": ["Nothing tests how far the two crystals would react in time, or whether this interface could be grown. Other faces, endings or oxygen contents can give very different values."], "substrate": {"formula": "BaO", "space_group": "Fm-3m", "lattice_lengths_A": [5.516, 5.516, 5.516], "face": "(100)", "cells_in_the_ending": 1, "outer_planes_before_relaxing": "BaO, BaO at 2.8 Å", "on_the_relaxed_bare_face": "each element's outermost atom lies at a depth of 0.0 Å for Ba and 0.1 Å for O", "hse06_gap_eV": 3.23, "r2scan_rvv10_gap_without_spin_orbit_coupling_eV": 2.27, "spin_orbit_coupling_included": true, "bare_ionisation_energy_eV": 4.07, "bare_electron_affinity_eV": 0.84}, "film": {"formula": "PdS2", "space_group": "Pbca", "lattice_lengths_A": [5.48, 5.559, 7.543], "face": "(001)", "cells_in_the_ending": 1, "outer_planes_before_relaxing": "S₂, Pd₂ at 0.6 Å, S₂ at 1.2 Å", "on_the_relaxed_bare_face": "each element's outermost atom lies at a depth of 0.0 Å for S and 0.7 Å for Pd", "note": "The lattice lengths are the unstrained crystal's, and the bare levels the strained film's.", "hse06_gap_eV": 0.91, "r2scan_rvv10_gap_without_spin_orbit_coupling_eV": 0.12, "spin_orbit_coupling_included": true, "bare_ionisation_energy_eV": 5.34, "bare_electron_affinity_eV": 4.44}, "fit": "1 cell of PdS₂(001) on 2 of BaO(100), with [010] along [001], in 30.4 Å² and 64 atoms; the film is strained by +0.7% and −0.8% in the plane and +0.3% along its normal", "values": {"valence_offset_eV": 0.04, "conduction_offset_eV": -2.28, "work_of_separation_J_per_m2": 0.49, "shortest_distance_across_A": 3.31, "interface_dipole_eV": 1.32, "alignment": "between types I and II, as the two valence edges are nearly level"}, "standard_errors": {}, "definitions": {"valence_offset_eV": "The film's valence edge less the substrate's.", "conduction_offset_eV": "The film's conduction edge less the substrate's.", "work_of_separation_J_per_m2": "The energy to part the interface into two relaxed slabs, with the film still strained.", "shortest_distance_across_A": "The shortest distance between an atom of the substrate and one of the film.", "interface_dipole_eV": "How far joining raises the film's levels against the substrate's, from where a common vacuum level puts them."}, "search": ["the learned potential PET-MAD, with D3's dispersion, relaxed 32 placings, and has a work of separation of 0.69 J/m² for this one", "BaO ends, before relaxing and in one cell of its face, in BaO, BaO at 2.8 Å", "PdS₂ ends, before relaxing and in one cell of its face, in S₂, Pd₂ at 0.6 Å, S₂ at 1.2 Å"], "other_endings": [], "bonding": "shortest distance across 3.31 Å (S–Ba, the film's atom first); contacts within 1.17 times their covalent radii and 0.7 Å of both atoms' shortest: S–Ba 9.9 per nm² at 3.31–3.64 Å, Pd–Ba 6.6 per nm² at 3.93–4.07 Å", "structure": {"cell_A": [[3.901, 3.901, 0.0], [-3.901, 3.901, 0.0], [0.0, 0.0, 53.76]], "symbols": "Ba O Ba O Ba O Ba O Ba O Ba O Ba O Ba O Ba O Ba O Ba O Ba O Ba O Ba O S S Pd Pd S S S S Pd Pd S S S S Pd Pd S S S S Pd Pd S S S S Pd Pd S S S S Pd Pd S S", "substrate_atoms": 28, "positions_from_the_learned_potential_A": [[-0.0, 3.9, 7.09], [-1.96, 5.84, 7.23], [1.95, 1.95, 9.82], [-0.01, 3.9, 9.76], [-0.0, 3.9, 12.6], [1.95, 1.95, 12.6], [-1.95, 5.85, 15.36], [-0.0, 3.9, 15.36], [0.0, 3.9, 18.11], [1.95, 1.95, 18.11], [-1.94, 5.84, 20.91], [0.01, 3.91, 20.86], [0.0, 7.77, 23.77], [2.0, 2.05, 23.45], [-0.0, 7.8, 7.09], [1.95, 5.84, 7.23], [-1.95, 1.95, 9.82], [3.89, 3.9, 9.76], [0.0, 0.0, 12.6], [1.95, 5.85, 12.6], [-1.95, 1.95, 15.36], [0.0, 0.0, 15.36], [0.0, 0.0, 18.11], [1.95, 5.85, 18.11], [1.95, 5.84, 20.9], [-3.9, 3.9, 20.86], [0.01, 3.88, 23.63], [-1.91, 2.04, 23.44], [-2.66, 4.09, 46.67], [2.06, 3.27, 46.67], [0.13, 2.15, 46.02], [0.12, 6.07, 46.02], [-0.98, 4.12, 45.44], [2.09, 4.95, 45.44], [0.98, 2.18, 42.93], [0.15, 6.91, 42.92], [-1.81, 4.12, 42.32], [2.09, 4.12, 42.32], [-0.7, 2.15, 41.7], [0.12, 5.23, 41.7], [-2.66, 4.11, 39.15], [2.07, 3.28, 39.15], [0.13, 2.17, 38.53], [0.13, 6.07, 38.53], [-0.98, 4.13, 37.91], [2.1, 4.96, 37.91], [0.97, 2.18, 35.37], [0.15, 6.91, 35.37], [-1.81, 4.12, 34.75], [2.09, 4.12, 34.75], [-0.7, 2.15, 34.13], [0.12, 5.23, 34.13], [-2.66, 4.11, 31.58], [2.07, 3.28, 31.58], [0.14, 2.17, 30.97], [0.14, 6.07, 30.97], [-0.97, 4.13, 30.35], [2.1, 4.97, 30.35], [1.04, 2.25, 27.84], [0.2, 6.99, 27.82], [-1.75, 4.18, 27.23], [2.14, 4.2, 27.22], [-0.63, 2.22, 26.59], [0.17, 5.29, 26.62]], "relaxed_positions_A": [[-0.0, 3.9, 7.09], [-1.96, 5.84, 7.23], [1.95, 1.95, 9.82], [-0.01, 3.9, 9.76], [0.0, 3.9, 12.6], [1.95, 1.95, 12.6], [-1.95, 5.85, 15.36], [0.0, 3.9, 15.36], [0.0, 3.9, 18.11], [1.95, 1.95, 18.11], [-1.93, 5.84, 20.9], [0.02, 3.89, 20.93], [0.03, 7.79, 23.73], [1.96, 1.95, 23.46], [-0.0, 7.8, 7.09], [1.95, 5.84, 7.23], [-1.95, 1.95, 9.82], [3.89, 3.9, 9.76], [0.0, 0.0, 12.6], [1.95, 5.85, 12.6], [-1.95, 1.95, 15.36], [0.0, 0.0, 15.36], [0.0, 0.0, 18.11], [1.95, 5.85, 18.11], [1.97, 5.85, 20.9], [-3.89, 3.9, 20.97], [0.03, 3.89, 23.6], [-1.94, 1.97, 23.47], [-2.66, 4.11, 46.62], [2.06, 3.29, 46.62], [0.13, 2.17, 45.97], [0.12, 6.09, 45.97], [-0.98, 4.14, 45.39], [2.09, 4.97, 45.39], [0.97, 2.2, 42.88], [0.15, 6.93, 42.88], [-1.82, 4.14, 42.27], [2.08, 4.14, 42.27], [-0.7, 2.17, 41.65], [0.12, 5.25, 41.65], [-2.66, 4.13, 39.1], [2.07, 3.3, 39.1], [0.13, 2.19, 38.48], [0.13, 6.09, 38.48], [-0.98, 4.15, 37.86], [2.1, 4.98, 37.86], [0.97, 2.2, 35.32], [0.15, 6.93, 35.32], [-1.82, 4.14, 34.7], [2.08, 4.14, 34.7], [-0.7, 2.17, 34.08], [0.12, 5.25, 34.08], [-2.66, 4.13, 31.53], [2.07, 3.3, 31.53], [0.13, 2.19, 30.91], [0.13, 6.09, 30.91], [-0.98, 4.15, 30.29], [2.1, 4.98, 30.29], [1.01, 2.27, 27.81], [0.18, 7.01, 27.8], [-1.77, 4.2, 27.2], [2.11, 4.22, 27.2], [-0.66, 2.23, 26.52], [0.15, 5.32, 26.58]], "largest_force_eV_per_A": 0.029}, "run_times": ["structure search with the learned potential PET-MAD and D3 (64 atoms): 110 s on 16 vCPUs (AMD EPYC).", "r²SCAN+rVV10 potentials and edges of a bulk crystal in our DFT code, 2 runs (2 to 12 atoms): 4 to 5 s each on 16 vCPUs (AMD EPYC).", "HSE06 band edges of a bulk crystal in our DFT code, 2 runs (2 to 12 atoms): 5 to 8 s each on 16 vCPUs (AMD EPYC).", "r²SCAN+rVV10 relaxation of a slab in our DFT code, 3 runs (28 to 64 atoms): 21 to 260 s each on 16 vCPUs (AMD EPYC, Intel Xeon).", "r²SCAN+rVV10 single point of a slab in our DFT code, 3 runs (28 to 64 atoms): 9 to 116 s each on 16 vCPUs (AMD EPYC, Intel Xeon)."]}